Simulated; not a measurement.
{"formula": "La5Ge3C", "space_group": "P6_3/mcm", "property": "Bader charges", "method": {"name": "r²SCAN, with Bader's analysis of the density", "program": "our DFT code", "known_error": "In our tests on over 100 crystals, our DFT code's and VASP's mean charges of an element differed by 0.01 e in the median, and by about 0.3 e at most, in perchlorates, where our DFT code's match a calculation with all the electrons."}, "notes": ["Sites are numbered by element in the order of the structure's list, and are given only where an element's atoms differ by 0.05 e or more.", "A Bader charge is not an oxidation state: in a salt it's usually smaller, and in an alloy it also counts how the atoms share the space.", "Our own script averages the atoms' charges, and gives any maximum of the density on a bond between two like atoms of a non-metal or metalloid to those atoms.", "Electrons between the atoms, as in an electride, count as an atom's unless the density has a maximum there."], "structure": {"cell": {"a": 8.994, "c": 7.038}, "sites": [["La", "4d", "1/3", "2/3", 0], ["La", "6g", 0.2201, 0, 0.25], ["Ge", "6g", 0.5831, 0, 0.25], ["C", "2b", 0, 0, 0]], "relaxed_in": "r²SCAN", "starting_structure": "a guess, made by putting other elements into another crystal's structure, and relaxing or resizing it with learned potentials"}, "values": {"mean_charges_e": {"La": 1.44, "Ge": -1.76, "C": -1.92}, "charges_of_unlike_sites_e": {"La1": 1.36, "La2": 1.49}, "mean_basin_volumes_Å3": {"La": 24.2, "Ge": 35.6, "C": 18.7}}, "ground_state": {"method": "r²SCAN", "program": "our DFT code", "energy_above_hull_meV_per_atom": 97, "magnetic_order": "none"}, "run_times": {"this_property": ["Our DFT code, r²SCAN single point with Bader charges (18 atoms, 252 k-points): 28 s on 16 vCPUs (Intel Xeon)."]}}